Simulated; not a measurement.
{"series": "The (100) films of Rh (fcc), with O on the upper face", "what_changes": "the thickness", "about": "These values are gathered from the members' own records, and the series may have further members that aren't given here. A pair of members is compared in the methods that have both. The methods disagree on it if two put it in opposite orders, each by more than any stated margin, and it's otherwise too close to tell if one is within that margin. Signs are counted likewise. A percentage is null where the mean size is within the margin. Agreement between methods doesn't show that they're right.", "quantities": [{"quantity": "the ballistic conductance per area along [011], in 1/(fΩ m²)", "methods_and_checks": ["Plane-wave DFT in VASP, for perfect, free-standing cuts through the crystal, relaxed in r²SCAN, and scaled to each other method's lattice. The cover has one atom in every 2 repeats of the bare film, or 6.9 per nm². It's perfectly ordered, so it changes the bands but scatters nothing. Its atoms lie 3.8 Å apart, in rows that are 3.8 Å apart and run at 45° to [011] and 0° to [001]. Sizes are nominal. The ballistic conductance counts the open channels at 300 K, and isn't a resistivity. It hasn't been checked against measurements."], "members": [{"member": "0.76 nm, of Rh8O", "note": "It has moments in r²SCAN, unlike the bulk in these runs. r²SCAN tends to overestimate a metal's moments, so they may be too large or spurious. Only r²SCAN's values are of a state with spin, as the other methods' final runs have none, which is part of their spread. In r²SCAN its moments gain under 5 meV, and weren't checked on denser k-points, so the state with no spin may be as low. In r²SCAN two starts ended in different states of the spins. Of the bare film. The methods differ by over half on the largest moment, which is part of their spread.", "r²SCAN": 1.24, "PBEsol": 1.36, "RPBE": 1.28}, {"member": "1.14 nm, of Rh12O", "r²SCAN": 1.28, "PBEsol": 1.32, "RPBE": 1.27}], "agreement": {"margin": 0.07, "all methods": {"on_each_member's_sign": {"agree": 2, "disagree": 0}, "on_each_pair's_order": {"agree": 0, "disagree": 0, "too_close_to_tell": 1}}, "PBEsol against r²SCAN": {"on_each_member's_sign": {"agree": 2, "disagree": 0}, "on_each_pair's_order": {"agree": 0, "disagree": 0, "too_close_to_tell": 1}, "mean_difference": 0.08, "mean_absolute_difference_as_percent_of_the_mean_size": 6.3, "mean_absolute_difference_in_changes_between_members_as_percent_of_their_mean_size": null}, "RPBE against r²SCAN": {"on_each_member's_sign": {"agree": 2, "disagree": 0}, "on_each_pair's_order": {"agree": 0, "disagree": 0, "too_close_to_tell": 1}, "mean_difference": 0.015, "mean_absolute_difference_as_percent_of_the_mean_size": 2.0, "mean_absolute_difference_in_changes_between_members_as_percent_of_their_mean_size": null}}}, {"quantity": "the ballistic conductance per area along [001], in 1/(fΩ m²)", "methods_and_checks": ["Plane-wave DFT in VASP, for perfect, free-standing cuts through the crystal, relaxed in r²SCAN, and scaled to each other method's lattice. The cover has one atom in every 2 repeats of the bare film, or 6.9 per nm². It's perfectly ordered, so it changes the bands but scatters nothing. Its atoms lie 3.8 Å apart, in rows that are 3.8 Å apart and run at 45° to [011] and 0° to [001]. Sizes are nominal. The ballistic conductance counts the open channels at 300 K, and isn't a resistivity. It hasn't been checked against measurements."], "members": [{"member": "0.76 nm, of Rh8O", "note": "It has moments in r²SCAN, unlike the bulk in these runs. r²SCAN tends to overestimate a metal's moments, so they may be too large or spurious. Only r²SCAN's values are of a state with spin, as the other methods' final runs have none, which is part of their spread. In r²SCAN its moments gain under 5 meV, and weren't checked on denser k-points, so the state with no spin may be as low. In r²SCAN two starts ended in different states of the spins. Of the bare film. The methods differ by over half on the largest moment, which is part of their spread.", "r²SCAN": 1.34, "PBEsol": 1.46, "RPBE": 1.38}, {"member": "1.14 nm, of Rh12O", "r²SCAN": 1.44, "PBEsol": 1.46, "RPBE": 1.41}], "agreement": {"margin": 0.07, "all methods": {"on_each_member's_sign": {"agree": 2, "disagree": 0}, "on_each_pair's_order": {"agree": 0, "disagree": 0, "too_close_to_tell": 1}}, "PBEsol against r²SCAN": {"on_each_member's_sign": {"agree": 2, "disagree": 0}, "on_each_pair's_order": {"agree": 0, "disagree": 0, "too_close_to_tell": 1}, "mean_difference": 0.07, "mean_absolute_difference_as_percent_of_the_mean_size": 5.0, "mean_absolute_difference_in_changes_between_members_as_percent_of_their_mean_size": 100.0}, "RPBE against r²SCAN": {"on_each_member's_sign": {"agree": 2, "disagree": 0}, "on_each_pair's_order": {"agree": 0, "disagree": 0, "too_close_to_tell": 1}, "mean_difference": 0.005, "mean_absolute_difference_as_percent_of_the_mean_size": 2.5, "mean_absolute_difference_in_changes_between_members_as_percent_of_their_mean_size": 70.0}}}, {"quantity": "the adsorption energy over half a molecule, in eV", "methods_and_checks": ["Plane-wave DFT in VASP, for perfect, free-standing cuts through the crystal, relaxed in r²SCAN, and scaled to each other method's lattice. The cover has one atom in every 2 repeats of the bare film, or 6.9 per nm². It's perfectly ordered, so it changes the bands but scatters nothing. Its atoms lie 3.8 Å apart, in rows that are 3.8 Å apart and run at 45° to [011] and 0° to [001]. Sizes are nominal. The ballistic conductance counts the open channels at 300 K, and isn't a resistivity. It hasn't been checked against measurements."], "members": [{"member": "0.76 nm, of Rh8O", "note": "It has moments in r²SCAN, unlike the bulk in these runs. r²SCAN tends to overestimate a metal's moments, so they may be too large or spurious. Only r²SCAN's values are of a state with spin, as the other methods' final runs have none, which is part of their spread. In r²SCAN its moments gain under 5 meV, and weren't checked on denser k-points, so the state with no spin may be as low. In r²SCAN two starts ended in different states of the spins. Of the bare film. The methods differ by over half on the largest moment, which is part of their spread.", "r²SCAN": -2.04, "PBEsol": -2.2, "RPBE": -1.6}, {"member": "1.14 nm, of Rh12O", "r²SCAN": -1.96, "PBEsol": -2.07, "RPBE": -1.48}], "agreement": {"margin": 0.03, "all methods": {"on_each_member's_sign": {"agree": 2, "disagree": 0}, "on_each_pair's_order": {"agree": 1, "disagree": 0}}, "PBEsol against r²SCAN": {"on_each_member's_sign": {"agree": 2, "disagree": 0}, "on_each_pair's_order": {"agree": 1, "disagree": 0}, "mean_difference": -0.135, "mean_absolute_difference_as_percent_of_the_mean_size": 6.8, "mean_absolute_difference_in_changes_between_members_as_percent_of_their_mean_size": 62.5}, "RPBE against r²SCAN": {"on_each_member's_sign": {"agree": 2, "disagree": 0}, "on_each_pair's_order": {"agree": 1, "disagree": 0}, "mean_difference": 0.46, "mean_absolute_difference_as_percent_of_the_mean_size": 23.0, "mean_absolute_difference_in_changes_between_members_as_percent_of_their_mean_size": 50.0}}}]}